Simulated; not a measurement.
{"material": "Fm-3m HfC(100) on F-43m BeS(100)", "family": "metals on semiconductors and insulators", "design": {"substrate": "BeS", "film": "HfC", "fit": 1}, "method": "One abrupt interface between two stoichiometric slabs in vacuum, at 0 K, with the film strained to the substrate. Indices are on the axes of each space group's standard setting. Each crystal was relaxed beforehand in r²SCAN+rVV10 in VASP. The learned potential PET-MAD ranked its faces and endings, and with D3 chose the arrangement, and but for magnetic metals and some other magnets set the film's thinning and inner displacements and each slab's far face, which DFT holds as they are. r²SCAN+rVV10 in our DFT code (PAW, 480 eV, dipole correction) relaxed up to 6 Å on each side of the interface, and the same atoms of each slab alone, for up to three pairs of endings. The values are those of the pair with the highest work of separation less the cost of its two cuts, which is the potential's less what the bare slabs gain in DFT. Band edges are those of the unstrained bulk crystals in HSE06, plus any spin–orbit shift from r²SCAN in VASP, lined up by the atoms' potentials in each slab's middle, and followed to the interface along any field there.", "check_against_measurements": {"summary": "The barriers were compared with published measurements on 249 pairs, whatever face was measured and with a pair's two barriers related by its measured gap, and were 0.45 eV off for electrons and 0.53 for holes (root mean square), with the largest misses on wide gaps. Their differences between two substrates under one metal beat predicting none, though for electrons only narrowly without the gaps of over 5 eV, but those between two metals on one substrate didn't: they were 0.44 eV off against 0.38, though 70% of those measured at 0.2 eV or more had the right sign. The works were compared with those of 62 pairs, mostly from liquid drops on ceramics or glass and then raised by 28% (the median by which the solid metals' calculated surface energies exceed their liquids' measured surface tensions), and were 0.76 J/m² too high on average, most of all on nitrides, SiC and diamond, and their differences were worse than predicting none (1.04 against 0.54 J/m²). The dipole is unchecked. Where two metals' barriers were calculated to differ by 0.65 eV or more, the measured difference was typically a third of that, so a ranking of metals is the calculation's, and may not hold in real contacts. The 25 electron barriers that were calculated at 0.6 eV or less, with 1.5 eV or more for holes, were 0.5 eV too low on average. About a fifth of the library was added after this comparison: most of its magnets, ordered alloys and semimetals, every crystal of over 24 atoms, and those with Pr, Nd or a noble gas. Eleven electron barriers with those metals, seven of them Cr's, were then 0.77 eV off, or 0.43 without Cr on BN, which was 2.2 eV too low. Three more were stopped unfinished.", "properties": {"electron barrier": {"bar": "missed, with an error in a change of substrate of 0.63 eV, against a bar of 0.40 and 1.31 for predicting no change", "least_change_taken_as_resolved": "0.65 eV"}, "hole barrier": {"bar": "missed, with an error in a change of substrate of 0.80 eV, against a bar of 0.40 and 1.71 for predicting no change", "least_change_taken_as_resolved": "0.8 eV"}}, "failed": {"a barrier's change between two metals on one substrate": "an error of 0.44 eV, against a bar of 0.40 and 0.38 for predicting no change", "work of separation": "an error in a change of 1.04 J/m², against a bar of 0.45 and 0.54 for predicting no change"}}, "warnings": ["Nothing tests how far the two crystals would react in time, or whether this interface could be grown. Other faces, endings or oxygen contents can give very different values."], "caution": "Some of these results are doubtful; see the notes after them.", "substrate": {"formula": "BeS", "space_group": "F-43m", "lattice_lengths_A": [4.865, 4.865, 4.865], "face": "(100)", "cells_in_the_ending": 2, "outer_planes_before_relaxing": "Be, S₂ at 1.2 Å, Be₂ at 2.4 Å", "on_the_relaxed_bare_face": "each element's outermost atom lies at a depth of 0.0 Å for Be and 0.2 Å for S", "hse06_gap_eV": 4.08, "r2scan_rvv10_gap_without_spin_orbit_coupling_eV": 3.53, "spin_orbit_coupling_included": false, "bare_ionisation_energy_eV": 6.62, "bare_electron_affinity_eV": 2.54}, "film": {"formula": "HfC", "space_group": "Fm-3m", "lattice_lengths_A": [4.632, 4.632, 4.632], "face": "(100)", "cells_in_the_ending": 1, "outer_planes_before_relaxing": "HfC, HfC at 2.3 Å", "on_the_relaxed_bare_face": "each element's outermost atom lies at a depth of 0.0 Å for C and 0.1 Å for Hf", "note": "The lattice lengths are the unstrained crystal's, and the bare levels the strained film's.", "bare_work_function_eV": 4.12}, "fit": "9 cells of HfC(100) on 8 of BeS(100), with [01-1] along [001], in 94.7 Å² and 218 atoms; the film is strained by −1.0% and −1.0% in the plane and +0.5% along its normal", "values": {"electron_barrier_eV": 2.75, "hole_barrier_eV": 1.33, "work_of_separation_J_per_m2": 1.35, "shortest_distance_across_A": 1.76, "interface_dipole_eV": -1.18}, "standard_errors": {}, "definitions": {"electron_barrier_eV": "The substrate's conduction edge less the Fermi level.", "hole_barrier_eV": "The Fermi level less the substrate's valence edge.", "work_of_separation_J_per_m2": "The energy to part the interface into two relaxed slabs, with the film still strained.", "shortest_distance_across_A": "The shortest distance between an atom of the substrate and one of the film.", "interface_dipole_eV": "How far joining raises the film's levels against the substrate's, from where a common vacuum level puts them."}, "search": ["the learned potential PET-MAD, with D3's dispersion, relaxed 32 placings of 2 pairs of endings, and has a work of separation of 1.57 J/m² for this one", "BeS(100) is made neutral by a partly filled outer plane, and ends, before relaxing and in 2 cells of its face, in Be, S₂ at 1.2 Å, Be₂ at 2.4 Å", "HfC ends, before relaxing and in one cell of its face, in HfC, HfC at 2.3 Å"], "other_endings": ["in the same DFT with BeS ending in S, Be₂ at 1.2 Å, S₂ at 2.4 Å, which ranks 1.10 J/m² behind: electron barrier 0.57 eV, hole barrier 3.51 eV, dipole −1.00 eV and work of separation 0.33 J/m², with a bare ionisation energy of 8.63 eV for BeS and Hf–S nearest across (its joined cell's furthest atom, of Be, moved 0.50 Å)"], "bonding": "shortest distance across 1.76 Å (C–Be, the film's atom first); contacts within 1.17 times their covalent radii and 0.7 Å of both atoms' shortest: C–Be 4.2 per nm² at 1.76–1.79 Å, Hf–S 8.5 per nm² at 2.68–3.16 Å", "structure": {"cell_A": [[6.88, 6.88, 0.0], [-6.88, 6.88, 0.0], [0.0, 0.0, 43.2]], "symbols": "Be S S Be Be S S Be Be S S Be Be S S Be Be S S Be Be S S Be Be S S Be Be S S Be Be S S Be Be S S Be Be S S Be Be S S Be Be S S Be Be S S Be Be S S Be Be S S Be Be S S Be Be S S Be Be S S Be Be S S Be Be S S Be Be S S Be Be S S Be Be S S Be Be S S Be Be S S Be Be S S Be Be S S Be Be S S Be Be S S Be Be S S Be Be S S Be Hf C Hf C Hf C Hf C Hf C Hf C Hf C Hf C Hf C Hf C Hf C Hf C Hf C Hf C Hf C Hf C Hf C Hf C Hf C Hf C Hf C Hf C Hf C Hf C Hf C Hf C Hf C Hf C Hf C Hf C Hf C Hf C Hf C Hf C Hf C Hf C Hf C Hf C Hf C Hf C Hf C Hf C Hf C Hf C Hf C", "substrate_atoms": 128, "positions_from_the_learned_potential_A": [[-3.44, 3.44, 7.01], [0.0, 5.02, 7.17], [-0.0, 1.86, 7.17], [-1.72, 5.16, 8.42], [5.16, 8.6, 8.43], [-1.73, 3.44, 9.65], [1.73, 3.44, 9.65], [3.44, 10.32, 10.87], [0.0, 3.44, 10.86], [0.0, 5.16, 12.06], [0.0, 1.72, 12.06], [-1.72, 5.16, 13.28], [5.16, 8.6, 13.28], [-1.72, 3.44, 14.49], [1.72, 3.44, 14.49], [3.44, 10.32, 15.71], [0.0, 3.44, 15.71], [0.0, 5.16, 16.93], [0.0, 1.72, 16.93], [-1.72, 5.16, 18.14], [5.16, 8.6, 18.14], [-1.72, 3.44, 19.36], [1.72, 3.44, 19.36], [-3.44, 3.44, 20.64], [-0.02, 3.44, 20.57], [-0.04, 5.17, 21.78], [-0.04, 1.71, 21.78], [-1.67, 5.2, 23.14], [1.75, 5.18, 22.84], [-1.45, 3.44, 24.35], [1.98, 3.44, 23.92], [0.52, 3.44, 25.15], [0.0, 0.0, 7.01], [-3.44, 8.46, 7.17], [-3.44, 5.3, 7.17], [-5.16, 8.6, 8.42], [1.72, 12.04, 8.43], [-5.17, 6.88, 9.65], [-1.71, 6.88, 9.65], [6.88, 6.88, 10.87], [-3.44, 6.88, 10.86], [-3.44, 8.6, 12.06], [-3.44, 5.16, 12.06], [-5.16, 8.6, 13.28], [1.72, 12.04, 13.28], [-5.16, 6.88, 14.49], [-1.72, 6.88, 14.49], [0.0, 13.76, 15.71], [-3.44, 6.88, 15.71], [-3.44, 8.6, 16.93], [-3.44, 5.16, 16.93], [-5.16, 8.6, 18.14], [1.72, 12.04, 18.14], [-5.16, 6.88, 19.36], [-1.72, 6.88, 19.36], [-0.0, 0.0, 20.56], [-3.44, 6.8, 20.56], [-3.44, 8.55, 21.63], [-3.44, 5.15, 21.93], [-5.12, 8.59, 22.84], [-1.75, 8.59, 22.83], [-5.19, 7.06, 24.24], [-1.69, 7.07, 24.24], [-3.44, 7.65, 25.1], [0.0, 6.88, 7.01], [3.44, 8.46, 7.17], [3.44, 5.3, 7.17], [1.72, 8.6, 8.42], [1.72, 5.16, 8.43], [1.71, 6.88, 9.65], [5.17, 6.88, 9.65], [-0.0, 6.88, 10.87], [3.44, 6.88, 10.86], [3.44, 8.6, 12.06], [3.44, 5.16, 12.06], [1.72, 8.6, 13.28], [1.72, 5.16, 13.28], [1.72, 6.88, 14.49], [5.16, 6.88, 14.49], [0.0, 6.88, 15.71], [3.44, 6.88, 15.71], [3.44, 8.6, 16.93], [3.44, 5.16, 16.93], [1.72, 8.6, 18.14], [1.72, 5.16, 18.14], [1.72, 6.88, 19.36], [5.16, 6.88, 19.36], [-0.0, 6.88, 20.56], [3.44, 6.95, 20.56], [3.44, 8.61, 21.93], [3.44, 5.21, 21.63], [1.66, 8.57, 23.14], [-1.67, 1.69, 23.14], [1.69, 6.7, 24.24], [5.19, 6.7, 24.25], [3.44, 6.11, 25.11], [3.44, 3.44, 7.01], [0.0, 11.9, 7.17], [-0.0, 8.74, 7.17], [-1.72, 12.04, 8.42], [-1.72, 8.6, 8.43], [-1.73, 10.32, 9.65], [1.73, 10.32, 9.65], [3.44, 3.44, 10.87], [0.0, 10.32, 10.86], [0.0, 12.04, 12.06], [0.0, 8.6, 12.06], [-1.72, 12.04, 13.28], [-1.72, 8.6, 13.28], [-1.72, 10.32, 14.49], [1.72, 10.32, 14.49], [-3.44, 10.32, 15.71], [-0.0, 10.32, 15.71], [-0.0, 12.04, 16.93], [-0.0, 8.6, 16.93], [-1.72, 12.04, 18.14], [-1.72, 8.6, 18.14], [-1.72, 10.32, 19.36], [1.72, 10.32, 19.36], [3.44, 3.44, 20.51], [0.02, 10.32, 20.57], [0.04, 12.05, 21.77], [0.04, 8.59, 21.77], [5.12, 5.18, 22.84], [1.66, 12.07, 23.14], [-1.97, 10.32, 23.91], [1.45, 10.32, 24.35], [-0.52, 10.33, 25.15], [-1.15, 8.03, 36.11], [1.14, 8.03, 36.19], [1.14, 8.03, 33.84], [-1.15, 8.03, 33.9], [-1.15, 8.03, 31.56], [1.14, 8.03, 31.56], [1.13, 8.03, 29.28], [-1.17, 8.04, 29.2], [-1.11, 7.96, 26.92], [1.14, 8.04, 27.02], [1.14, 10.32, 36.11], [3.44, 10.32, 36.19], [-3.44, 3.44, 33.84], [1.14, 10.32, 33.9], [1.14, 10.32, 31.56], [3.44, 10.32, 31.56], [3.44, 10.32, 29.32], [1.14, 10.32, 29.27], [1.22, 10.32, 27.01], [3.43, 10.32, 27.06], [-3.44, 5.74, 36.11], [-1.15, 5.74, 36.19], [-1.15, 5.74, 33.84], [-3.44, 5.74, 33.9], [-3.44, 5.74, 31.56], [-1.15, 5.74, 31.56], [-1.14, 5.74, 29.28], [-3.45, 5.75, 29.24], [-3.45, 5.68, 27.07], [-1.15, 5.72, 27.02], [1.14, 5.74, 36.11], [3.44, 5.74, 36.19], [3.44, 5.74, 33.84], [1.14, 5.74, 33.9], [1.14, 5.74, 31.56], [3.44, 5.74, 31.56], [3.44, 5.71, 29.21], [1.16, 5.73, 29.2], [1.1, 5.81, 26.93], [3.43, 5.74, 26.8], [3.44, 8.03, 36.11], [5.73, 8.03, 36.19], [-1.15, 1.15, 33.84], [3.43, 8.03, 33.9], [3.44, 8.03, 31.56], [5.73, 8.03, 31.56], [-1.14, 1.15, 29.28], [3.43, 8.02, 29.24], [3.43, 8.09, 27.06], [-1.15, 1.16, 27.02], [-1.15, 3.44, 36.11], [1.14, 3.44, 36.19], [1.14, 3.44, 33.84], [-1.15, 3.44, 33.9], [-1.15, 3.44, 31.56], [1.14, 3.44, 31.56], [1.14, 3.44, 29.21], [-1.15, 3.44, 29.27], [-1.23, 3.44, 27.01], [1.06, 3.44, 26.83], [3.44, 3.44, 36.11], [-1.15, 10.32, 36.19], [-1.15, 10.32, 33.84], [3.43, 3.44, 33.9], [3.44, 3.44, 31.56], [-1.15, 10.32, 31.56], [-1.15, 10.32, 29.21], [3.43, 3.44, 29.09], [3.44, 3.44, 26.75], [-1.07, 10.32, 26.83], [5.73, 5.74, 36.11], [1.14, 12.62, 36.19], [-5.74, 5.74, 33.84], [5.73, 5.74, 33.9], [5.73, 5.74, 31.56], [1.14, 12.62, 31.56], [1.13, 12.62, 29.28], [5.71, 5.73, 29.2], [5.77, 5.81, 26.92], [1.14, 12.6, 27.02], [1.14, 1.15, 36.11], [-3.44, 8.03, 36.19], [-3.44, 8.03, 33.84], [1.14, 1.15, 33.9], [1.14, 1.15, 31.56], [-3.44, 8.03, 31.56], [-3.44, 8.06, 29.21], [1.16, 1.16, 29.2], [-5.78, 7.96, 26.93], [-3.44, 8.03, 26.8]], "relaxed_positions_A": [[-3.44, 3.44, 7.01], [0.0, 5.02, 7.17], [-0.0, 1.86, 7.17], [-1.72, 5.16, 8.42], [5.16, 8.6, 8.43], [-1.73, 3.44, 9.65], [1.73, 3.44, 9.65], [3.44, 10.32, 10.87], [0.0, 3.44, 10.86], [0.0, 5.16, 12.06], [0.0, 1.72, 12.06], [-1.72, 5.16, 13.28], [5.16, 8.6, 13.28], [-1.72, 3.44, 14.49], [1.72, 3.44, 14.49], [3.44, 10.32, 15.71], [0.0, 3.44, 15.71], [0.0, 5.16, 16.93], [0.0, 1.72, 16.93], [-1.72, 5.16, 18.14], [5.16, 8.6, 18.14], [-1.72, 3.44, 19.36], [1.72, 3.44, 19.36], [-3.44, 3.44, 20.65], [-0.02, 3.44, 20.58], [-0.03, 5.18, 21.78], [-0.03, 1.71, 21.78], [-1.67, 5.2, 23.14], [1.75, 5.17, 22.86], [-1.46, 3.44, 24.36], [1.98, 3.44, 23.96], [0.48, 3.44, 25.14], [0.0, 0.0, 7.01], [-3.44, 8.46, 7.17], [-3.44, 5.3, 7.17], [-5.16, 8.6, 8.42], [1.72, 12.04, 8.43], [-5.17, 6.88, 9.65], [-1.71, 6.88, 9.65], [6.88, 6.88, 10.87], [-3.44, 6.88, 10.86], [-3.44, 8.6, 12.06], [-3.44, 5.16, 12.06], [-5.16, 8.6, 13.28], [1.72, 12.04, 13.28], [-5.16, 6.88, 14.49], [-1.72, 6.88, 14.49], [0.0, 13.76, 15.71], [-3.44, 6.88, 15.71], [-3.44, 8.6, 16.93], [-3.44, 5.16, 16.93], [-5.16, 8.6, 18.14], [1.72, 12.04, 18.14], [-5.16, 6.88, 19.36], [-1.72, 6.88, 19.36], [-0.0, 0.0, 20.56], [-3.44, 6.82, 20.57], [-3.44, 8.56, 21.65], [-3.44, 5.15, 21.93], [-5.13, 8.59, 22.86], [-1.75, 8.59, 22.86], [-5.2, 7.06, 24.27], [-1.68, 7.07, 24.27], [-3.44, 7.64, 25.11], [0.0, 6.88, 7.01], [3.44, 8.46, 7.17], [3.44, 5.3, 7.17], [1.72, 8.6, 8.42], [1.72, 5.16, 8.43], [1.71, 6.88, 9.65], [5.17, 6.88, 9.65], [-0.0, 6.88, 10.87], [3.44, 6.88, 10.86], [3.44, 8.6, 12.06], [3.44, 5.16, 12.06], [1.72, 8.6, 13.28], [1.72, 5.16, 13.28], [1.72, 6.88, 14.49], [5.16, 6.88, 14.49], [0.0, 6.88, 15.71], [3.44, 6.88, 15.71], [3.44, 8.6, 16.93], [3.44, 5.16, 16.93], [1.72, 8.6, 18.14], [1.72, 5.16, 18.14], [1.72, 6.88, 19.36], [5.16, 6.88, 19.36], [-0.0, 6.88, 20.56], [3.44, 6.94, 20.57], [3.44, 8.61, 21.93], [3.44, 5.2, 21.65], [1.66, 8.56, 23.14], [-1.67, 1.68, 23.14], [1.68, 6.7, 24.27], [5.2, 6.7, 24.27], [3.44, 6.12, 25.11], [3.44, 3.44, 7.01], [0.0, 11.9, 7.17], [-0.0, 8.74, 7.17], [-1.72, 12.04, 8.42], [-1.72, 8.6, 8.43], [-1.73, 10.32, 9.65], [1.73, 10.32, 9.65], [3.44, 3.44, 10.87], [0.0, 10.32, 10.86], [0.0, 12.04, 12.06], [0.0, 8.6, 12.06], [-1.72, 12.04, 13.28], [-1.72, 8.6, 13.28], [-1.72, 10.32, 14.49], [1.72, 10.32, 14.49], [-3.44, 10.32, 15.71], [0.0, 10.32, 15.71], [0.0, 12.04, 16.93], [0.0, 8.6, 16.93], [-1.72, 12.04, 18.14], [-1.72, 8.6, 18.14], [-1.72, 10.32, 19.36], [1.72, 10.32, 19.36], [3.44, 3.44, 20.52], [0.02, 10.32, 20.58], [0.03, 12.05, 21.78], [0.03, 8.59, 21.78], [5.13, 5.17, 22.86], [1.66, 12.08, 23.14], [-1.98, 10.32, 23.96], [1.46, 10.32, 24.36], [-0.49, 10.32, 25.14], [-1.15, 8.03, 36.14], [1.14, 8.03, 36.23], [1.14, 8.03, 33.88], [-1.15, 8.03, 33.93], [-1.15, 8.03, 31.59], [1.14, 8.03, 31.59], [1.14, 8.03, 29.29], [-1.16, 8.04, 29.24], [-1.12, 7.97, 26.93], [1.15, 8.04, 27.05], [1.14, 10.32, 36.14], [3.44, 10.32, 36.23], [-3.44, 3.44, 33.88], [1.14, 10.32, 33.93], [1.14, 10.32, 31.59], [3.44, 10.32, 31.59], [3.44, 10.32, 29.34], [1.13, 10.32, 29.32], [1.21, 10.32, 27.03], [3.44, 10.32, 27.09], [-3.44, 5.73, 36.14], [-1.15, 5.73, 36.23], [-1.15, 5.74, 33.88], [-3.44, 5.73, 33.93], [-3.44, 5.74, 31.59], [-1.15, 5.74, 31.59], [-1.14, 5.74, 29.29], [-3.44, 5.75, 29.27], [-3.44, 5.68, 27.08], [-1.15, 5.72, 27.05], [1.14, 5.73, 36.14], [3.44, 5.73, 36.23], [3.44, 5.74, 33.88], [1.14, 5.73, 33.93], [1.14, 5.74, 31.59], [3.44, 5.74, 31.59], [3.44, 5.71, 29.24], [1.16, 5.72, 29.24], [1.11, 5.79, 26.93], [3.44, 5.74, 26.83], [3.44, 8.03, 36.14], [5.73, 8.03, 36.23], [-1.15, 1.15, 33.88], [3.44, 8.03, 33.93], [3.44, 8.03, 31.59], [5.73, 8.03, 31.59], [-1.14, 1.15, 29.29], [3.44, 8.02, 29.27], [3.44, 8.08, 27.08], [-1.15, 1.16, 27.05], [-1.15, 3.44, 36.14], [1.14, 3.44, 36.23], [1.14, 3.44, 33.88], [-1.15, 3.44, 33.93], [-1.15, 3.44, 31.59], [1.14, 3.44, 31.59], [1.14, 3.44, 29.24], [-1.14, 3.44, 29.32], [-1.22, 3.44, 27.03], [1.05, 3.44, 26.84], [3.44, 3.44, 36.14], [-1.15, 10.32, 36.23], [-1.15, 10.32, 33.88], [3.44, 3.44, 33.93], [3.44, 3.44, 31.59], [-1.15, 10.32, 31.59], [-1.15, 10.32, 29.24], [3.44, 3.44, 29.14], [3.44, 3.44, 26.75], [-1.05, 10.32, 26.84], [5.73, 5.73, 36.14], [1.14, 12.61, 36.23], [-5.74, 5.74, 33.88], [5.73, 5.73, 33.93], [5.73, 5.74, 31.59], [1.14, 12.62, 31.59], [1.14, 12.62, 29.29], [5.72, 5.72, 29.24], [5.76, 5.79, 26.93], [1.15, 12.6, 27.05], [1.14, 1.15, 36.14], [-3.44, 8.03, 36.23], [-3.44, 8.03, 33.88], [1.14, 1.15, 33.93], [1.14, 1.15, 31.59], [-3.44, 8.03, 31.59], [-3.44, 8.05, 29.24], [1.16, 1.16, 29.24], [-5.77, 7.97, 26.93], [-3.44, 8.02, 26.83]], "largest_force_eV_per_A": 0.051}, "notes_on_the_results": {"known_limit": "Against measurements of liquid metals on crystals with a gap, this method's works of separation did worse than predicting no change. They are those of ideal, clean faces, and can be many times the measured ones, above all on diamond, SiC and nitrides. Our DFT code often warns that a k-mesh, which is shifted off Γ, lacks the crystal's symmetry. For 107 bulk crystals with that warning, the HSE06 gaps were within 0.1 eV of VASP's. Its effect on the slabs is untested. ", "warnings": ["BeS's bare levels, and so the dipole, are those of its partly filled plane, and may be far from a real surface's. So may the line-up, where the crystals hardly bond."]}, "run_times": ["structure search with the learned potential PET-MAD and D3 (218 atoms): 398 s on 16 vCPUs (AMD EPYC).", "r²SCAN+rVV10 potentials and edges of a bulk crystal in our DFT code (2 atoms): 4 s on 16 vCPUs (AMD EPYC).", "HSE06 band edges of a bulk crystal in our DFT code (2 atoms): 6 s on 16 vCPUs (AMD EPYC).", "r²SCAN+rVV10 relaxation of a slab in our DFT code, 5 runs (90 to 218 atoms): 98 to 1,096 s each on 16 vCPUs (AMD EPYC, Intel Xeon).", "r²SCAN+rVV10 single point of a slab in our DFT code, 5 runs (90 to 218 atoms): 66 to 673 s each on 16 vCPUs (AMD EPYC)."]}